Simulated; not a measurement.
{"material": "P6₃/mmc Zr₃Al₃C₅(0001) on Pnma SnS(100)", "family": "metals on semiconductors and insulators", "design": {"substrate": "SnS", "film": "Zr3Al3C5", "fit": 1}, "method": "One abrupt interface between two stoichiometric slabs in vacuum, at 0 K, with the film strained to the substrate. Indices are on the axes of each space group's standard setting. Each crystal was relaxed beforehand in r²SCAN+rVV10 in VASP. The learned potential PET-MAD ranked its faces and endings, and with D3 chose the arrangement, and but for magnetic metals and some other magnets set the film's thinning and inner displacements and each slab's far face, which DFT holds as they are. r²SCAN+rVV10 in our DFT code (PAW, 480 eV, dipole correction) relaxed up to 6 Å on each side of the interface, and the same atoms of each slab alone, for up to three pairs of endings. The values are those of the pair with the highest work of separation less the cost of its two cuts, which is the potential's less what the bare slabs gain in DFT. Band edges are those of the unstrained bulk crystals in HSE06, plus any spin–orbit shift, lined up by the atoms' potentials in each slab's middle, and followed to the interface along any field there. The spin–orbit shifts of SnS are from r²SCAN in VASP.", "check_against_measurements": {"summary": "The barriers were compared with published measurements on 249 pairs, whatever face was measured and with a pair's two barriers related by its measured gap, and were 0.45 eV off for electrons and 0.53 for holes (root mean square), with the largest misses on wide gaps. Their differences between two substrates under one metal beat predicting none, though for electrons only narrowly without the gaps of over 5 eV, but those between two metals on one substrate didn't: they were 0.44 eV off against 0.38, though 70% of those measured at 0.2 eV or more had the right sign. The works were compared with those of 62 pairs, mostly from liquid drops on ceramics or glass and then raised by 28% (the median by which the solid metals' calculated surface energies exceed their liquids' measured surface tensions), and were 0.76 J/m² too high on average, most of all on nitrides, SiC and diamond, and their differences were worse than predicting none (1.04 against 0.54 J/m²). The dipole is unchecked. Where two metals' barriers were calculated to differ by 0.65 eV or more, the measured difference was typically a third of that, so a ranking of metals is the calculation's, and may not hold in real contacts. The 25 electron barriers that were calculated at 0.6 eV or less, with 1.5 eV or more for holes, were 0.5 eV too low on average. About a fifth of the library was added after this comparison: most of its magnets, ordered alloys and semimetals, every crystal of over 24 atoms, and those with Pr, Nd or a noble gas. Eleven electron barriers with those metals, seven of them Cr's, were then 0.77 eV off, or 0.43 without Cr on BN, which was 2.2 eV too low. Three more were stopped unfinished.", "properties": {"electron barrier": {"bar": "missed, with an error in a change of substrate of 0.63 eV, against a bar of 0.40 and 1.31 for predicting no change", "least_change_taken_as_resolved": "0.65 eV"}, "hole barrier": {"bar": "missed, with an error in a change of substrate of 0.80 eV, against a bar of 0.40 and 1.71 for predicting no change", "least_change_taken_as_resolved": "0.8 eV"}}, "failed": {"a barrier's change between two metals on one substrate": "an error of 0.44 eV, against a bar of 0.40 and 0.38 for predicting no change", "work of separation": "an error in a change of 1.04 J/m², against a bar of 0.45 and 0.54 for predicting no change"}}, "known_limit": "Against measurements of liquid metals on crystals with a gap, this method's works of separation did worse than predicting no change. They are those of ideal, clean faces, and can be many times the measured ones, above all on diamond, SiC and nitrides.", "warnings": ["Nothing tests how far the two crystals would react in time, or whether this interface could be grown. Other faces, endings or oxygen contents can give very different values."], "caution": "Some of these results are doubtful; see the notes after them.", "substrate": {"formula": "SnS", "space_group": "Pnma", "lattice_lengths_A": [11.164, 3.962, 4.426], "face": "(100)", "cells_in_the_ending": 1, "outer_planes_before_relaxing": "Sn, S at 0.3 Å, S at 2.6 Å, Sn at 2.9 Å", "on_the_relaxed_bare_face": "each element's outermost atom lies at a depth of 0.0 Å for Sn and 0.4 Å for S", "hse06_gap_eV": 1.13, "r2scan_rvv10_gap_without_spin_orbit_coupling_eV": 1.05, "spin_orbit_coupling_included": true, "bare_ionisation_energy_eV": 4.7, "bare_electron_affinity_eV": 3.57}, "film": {"formula": "Zr3Al3C5", "space_group": "P6_3/mmc", "lattice_lengths_A": [3.344, 3.344, 27.586], "face": "(0001)", "cells_in_the_ending": 1, "outer_planes_before_relaxing": "Al, C at 0.7 Å, Zr at 2.3 Å", "on_the_relaxed_bare_face": "each element's outermost atom lies at a depth of 0.0 Å for Al, 0.5 Å for C and 2.2 Å for Zr", "note": "The lattice lengths are the unstrained crystal's, and the bare levels the strained film's.", "bare_work_function_eV": 2.77}, "fit": "7 cells of Zr₃Al₃C₅(0001) on 4 of SnS(100), with [1-540] along [001], in 70.1 Å² and 141 atoms; the film is strained by +3.4% and +0.0% in the plane and −0.8% along its normal", "values": {"electron_barrier_eV": 0.28, "hole_barrier_eV": 0.85, "work_of_separation_J_per_m2": 1.21, "shortest_distance_across_A": 2.34, "interface_dipole_eV": -1.08}, "standard_errors": {}, "definitions": {"electron_barrier_eV": "The substrate's conduction edge less the Fermi level.", "hole_barrier_eV": "The Fermi level less the substrate's valence edge.", "work_of_separation_J_per_m2": "The energy to part the interface into two relaxed slabs, with the film still strained.", "shortest_distance_across_A": "The shortest distance between an atom of the substrate and one of the film.", "interface_dipole_eV": "How far joining raises the film's levels against the substrate's, from where a common vacuum level puts them."}, "search": ["the learned potential PET-MAD, with D3's dispersion, relaxed 32 placings of 2 pairs of endings, and has a work of separation of 1.18 J/m² for this one", "SnS ends, before relaxing and in one cell of its face, in Sn, S at 0.3 Å, S at 2.6 Å, Sn at 2.9 Å", "Zr₃Al₃C₅ ends, before relaxing and in one cell of its face, in Al, C at 0.7 Å, Zr at 2.3 Å"], "other_endings": ["in the same DFT with Zr₃Al₃C₅ ending in AlC, Al at 2.0 Å, C at 2.7 Å, which ranks 0.64 J/m² behind: electron barrier 0.92 eV, hole barrier 0.21 eV, dipole +0.14 eV and work of separation 0.53 J/m², with a bare work function of 4.63 eV for Zr₃Al₃C₅ and Al–S nearest across (its joined cell's furthest atom, of Al, moved 0.41 Å)"], "bonding": "shortest distance across 2.34 Å (Al–S, the film's atom first); contacts within 1.17 times their covalent radii and 0.7 Å of both atoms' shortest: Al–S 4.3 per nm² at 2.34–2.38 Å, Al–Sn 5.7 per nm² at 2.71–2.77 Å", "structure": {"cell_A": [[0.0, 8.852, 0.0], [-7.924, -4.426, 0.0], [0.0, 0.0, 48.0]], "symbols": "Sn S S Sn Sn S S Sn Sn S S Sn Sn S S Sn Sn S S Sn Sn S S Sn Sn S S Sn Sn S S Sn Sn S S Sn Sn S S Sn Sn S S Sn Sn S S Sn Sn S S Sn Sn S S Sn Sn S S Sn Sn S S Sn Al C Al C Zr C Zr C Zr C Al Al C Al C Zr C Zr C Zr C Al Al C Al C Zr C Zr C Zr C Al Al C Al C Zr C Zr C Zr C Al Al C Al C Zr C Zr C Zr C Al Al C Al C Zr C Zr C Zr C Al Al C Al C Zr C Zr C Zr C Al", "substrate_atoms": 64, "positions_from_the_learned_potential_A": [[-1.0, 3.97, 6.98], [-2.98, 2.23, 7.34], [-1.0, 4.43, 9.54], [-2.98, 1.74, 9.89], [-0.99, 2.77, 12.59], [-2.97, 0.07, 12.93], [-0.99, 2.28, 15.18], [-2.97, 0.56, 15.52], [-0.99, 3.87, 18.17], [-2.97, 2.14, 18.52], [-0.99, 4.36, 20.76], [-2.97, 1.66, 21.11], [-0.99, 2.96, 23.53], [-2.97, 0.12, 24.12], [-1.15, 2.99, 26.73], [-3.73, 0.06, 26.66], [-1.0, -0.46, 6.98], [-2.98, 6.66, 7.34], [-1.0, 0.01, 9.54], [-2.98, 6.16, 9.89], [-0.99, 7.2, 12.59], [-2.97, 4.5, 12.93], [-0.99, 6.71, 15.18], [-2.97, 4.98, 15.52], [-0.99, 8.3, 18.17], [-2.97, 6.57, 18.52], [-0.99, -0.07, 20.76], [-2.97, 6.08, 21.11], [-1.04, 7.36, 23.44], [-2.94, 4.67, 24.03], [-0.47, 6.69, 26.72], [-2.99, 4.89, 26.59], [-4.96, -0.46, 6.98], [-6.94, -2.19, 7.34], [-4.96, 0.01, 9.54], [-6.94, -2.69, 9.89], [-4.95, -1.66, 12.59], [-6.93, 4.5, 12.93], [-4.95, -2.14, 15.18], [-6.93, -3.87, 15.52], [-4.95, -0.56, 18.17], [-6.93, -2.28, 18.52], [-4.95, -0.07, 20.76], [-6.93, -2.77, 21.11], [-4.95, -1.61, 23.57], [-6.96, 4.56, 24.06], [-5.06, -2.15, 26.11], [-6.87, 4.44, 26.57], [-4.96, 3.97, 6.98], [-6.94, 2.23, 7.34], [-4.96, 4.43, 9.54], [-6.94, 1.74, 9.89], [-4.95, 2.77, 12.59], [-6.93, 0.07, 12.93], [-4.95, 2.28, 15.18], [-6.93, 0.56, 15.52], [-4.95, 3.87, 18.17], [-6.93, 2.14, 18.52], [-4.95, 4.36, 20.76], [-6.93, 1.66, 21.11], [-4.92, 2.92, 23.45], [-6.9, 0.18, 24.03], [-4.79, 2.94, 26.68], [-6.91, 0.07, 26.58], [-6.25, 1.44, 41.02], [-6.64, 3.36, 40.85], [-6.63, 3.35, 38.88], [-6.25, 1.46, 38.01], [-4.76, 2.73, 36.59], [-6.64, 3.36, 35.36], [-6.26, 1.46, 33.97], [-4.75, 2.72, 32.58], [-6.63, 3.34, 31.34], [-6.28, 1.51, 29.76], [-4.77, 2.75, 29.08], [-0.59, 8.4, 41.02], [-0.98, 1.47, 40.85], [-0.97, 1.46, 38.88], [-0.59, 8.41, 38.01], [-7.02, -3.59, 36.59], [-0.98, 1.46, 35.36], [-0.6, 8.42, 33.97], [-7.01, -3.6, 32.59], [-0.98, 1.45, 31.37], [-0.61, 8.44, 29.81], [-7.03, -3.56, 29.17], [-5.12, 4.61, 41.02], [-5.51, -2.33, 40.85], [-5.5, -2.34, 38.88], [-5.12, 4.62, 38.01], [-3.62, 5.9, 36.59], [-5.51, -2.33, 35.36], [-5.13, 4.62, 33.97], [-3.61, 5.88, 32.59], [-5.5, -2.34, 31.36], [-5.13, 4.65, 29.78], [-3.61, 5.88, 29.15], [-2.85, 2.08, 41.02], [-3.24, 3.99, 40.85], [-3.23, 3.99, 38.88], [-2.86, 2.09, 38.01], [-1.36, 3.37, 36.59], [-3.24, 3.99, 35.36], [-2.87, 2.1, 33.97], [-1.36, 3.36, 32.59], [-3.23, 3.97, 31.34], [-2.89, 2.11, 29.76], [-1.34, 3.31, 29.08], [-7.38, -1.72, 41.02], [-7.77, 0.2, 40.85], [-7.76, 0.19, 38.88], [-7.39, -1.71, 38.01], [-5.89, -0.43, 36.59], [-7.77, 0.2, 35.36], [-7.39, -1.7, 33.97], [-5.88, -0.43, 32.59], [-7.77, 0.19, 31.33], [-7.39, -1.68, 29.79], [-5.9, -0.4, 29.13], [-3.99, -1.09, 41.02], [-4.38, 0.83, 40.85], [-4.37, 0.82, 38.88], [-3.99, -1.07, 38.01], [-2.49, 0.2, 36.59], [-4.37, 0.83, 35.36], [-3.99, -1.06, 33.97], [-2.49, 0.2, 32.59], [-4.36, 0.83, 31.34], [-4.01, -1.06, 29.76], [-2.46, 0.2, 29.11], [-1.72, 5.24, 41.02], [-2.11, 7.16, 40.85], [-2.1, 7.15, 38.88], [-1.73, 5.25, 38.01], [-0.23, 6.53, 36.59], [-2.11, 7.15, 35.36], [-1.73, 5.26, 33.97], [-0.22, 6.52, 32.59], [-2.1, 7.14, 31.36], [-1.73, 5.24, 29.78], [-0.27, 6.55, 29.08]], "relaxed_positions_A": [[-1.0, 3.97, 6.98], [-2.98, 2.23, 7.34], [-1.0, 4.43, 9.54], [-2.98, 1.74, 9.89], [-0.99, 2.77, 12.59], [-2.97, 0.07, 12.93], [-0.99, 2.28, 15.18], [-2.97, 0.56, 15.52], [-0.99, 3.87, 18.17], [-2.97, 2.14, 18.52], [-0.99, 4.36, 20.76], [-2.97, 1.66, 21.11], [-0.75, 2.68, 24.32], [-2.7, -0.11, 24.31], [-1.86, 3.0, 26.88], [-3.37, 0.66, 26.6], [-1.0, -0.46, 6.98], [-2.98, 6.66, 7.34], [-1.0, 0.01, 9.54], [-2.98, 6.16, 9.89], [-0.99, 7.2, 12.59], [-2.97, 4.5, 12.93], [-0.99, 6.71, 15.18], [-2.97, 4.98, 15.52], [-0.99, 8.3, 18.17], [-2.97, 6.57, 18.52], [-0.99, -0.07, 20.76], [-2.97, 6.08, 21.11], [-0.74, 6.98, 23.65], [-3.11, 4.96, 24.28], [-0.87, 6.64, 26.84], [-3.08, 5.3, 26.78], [-4.96, -0.46, 6.98], [-6.94, -2.19, 7.34], [-4.96, 0.01, 9.54], [-6.94, -2.69, 9.89], [-4.95, -1.66, 12.59], [-6.93, 4.5, 12.93], [-4.95, -2.14, 15.18], [-6.93, -3.87, 15.52], [-4.95, -0.56, 18.17], [-6.93, -2.28, 18.52], [-4.95, -0.07, 20.76], [-6.93, -2.77, 21.11], [-4.73, -1.72, 23.74], [-6.8, 4.28, 23.87], [-5.29, -1.89, 26.26], [-7.32, 5.42, 26.45], [-4.96, 3.97, 6.98], [-6.94, 2.23, 7.34], [-4.96, 4.43, 9.54], [-6.94, 1.74, 9.89], [-4.95, 2.77, 12.59], [-6.93, 0.07, 12.93], [-4.95, 2.28, 15.18], [-6.93, 0.56, 15.52], [-4.95, 3.87, 18.17], [-6.93, 2.14, 18.52], [-4.95, 4.36, 20.76], [-6.93, 1.66, 21.11], [-4.71, 2.88, 24.22], [-7.01, 0.3, 24.26], [-5.54, 3.31, 26.86], [-6.34, 0.67, 26.65], [-6.62, 1.54, 41.14], [-7.01, 3.46, 40.96], [-7.0, 3.45, 38.99], [-6.63, 1.55, 38.13], [-5.13, 2.83, 36.71], [-7.01, 3.46, 35.47], [-6.63, 1.57, 34.09], [-5.13, 2.83, 32.72], [-7.02, 3.46, 31.45], [-6.66, 1.62, 29.92], [-5.16, 2.89, 29.18], [-0.96, 8.5, 41.14], [-1.35, 1.56, 40.96], [-1.34, 1.56, 38.99], [-0.97, 8.51, 38.13], [-7.39, -3.49, 36.71], [-1.35, 1.56, 35.47], [-0.98, 8.52, 34.09], [-7.4, -3.49, 32.71], [-1.35, 1.55, 31.47], [-0.99, 8.54, 29.95], [-7.41, -3.47, 29.21], [-5.49, 4.7, 41.14], [-5.88, -2.23, 40.96], [-5.87, -2.24, 38.99], [-5.49, 4.72, 38.13], [-4.0, 5.99, 36.71], [-5.88, -2.23, 35.47], [-5.51, 4.73, 34.09], [-4.0, 5.99, 32.72], [-5.89, -2.24, 31.47], [-5.52, 4.76, 29.96], [-4.02, 5.98, 29.26], [-3.23, 2.17, 41.14], [-3.62, 4.09, 40.96], [-3.61, 4.08, 38.99], [-3.23, 2.19, 38.13], [-1.73, 3.46, 36.71], [-3.61, 4.09, 35.47], [-3.24, 2.2, 34.09], [-1.74, 3.47, 32.72], [-3.62, 4.08, 31.46], [-3.29, 2.21, 29.91], [-1.73, 3.42, 29.21], [-7.75, -1.62, 41.14], [-8.14, 0.3, 40.96], [-8.13, 0.29, 38.99], [-7.76, -1.61, 38.13], [-6.26, -0.33, 36.71], [-8.14, 0.29, 35.47], [-7.77, -1.59, 34.09], [-6.26, -0.32, 32.71], [-8.16, 0.3, 31.46], [-7.78, -1.57, 29.92], [-6.3, -0.3, 29.24], [-4.36, -0.99, 41.14], [-4.75, 0.93, 40.96], [-4.74, 0.92, 38.99], [-4.36, -0.97, 38.13], [-2.86, 0.3, 36.71], [-4.74, 0.93, 35.47], [-4.37, -0.96, 34.08], [-2.87, 0.3, 32.71], [-4.75, 0.94, 31.45], [-4.4, -0.96, 29.88], [-2.85, 0.29, 29.23], [-2.09, 5.34, 41.14], [-2.48, 7.26, 40.96], [-2.47, 7.25, 38.99], [-2.1, 5.35, 38.13], [-0.6, 6.63, 36.71], [-2.48, 7.25, 35.47], [-2.11, 5.36, 34.09], [-0.61, 6.63, 32.71], [-2.47, 7.24, 31.46], [-2.1, 5.35, 29.94], [-0.63, 6.65, 29.16]], "largest_force_eV_per_A": 0.066}, "notes_on_the_results": {"warnings": ["Zr₃Al₃C₅ has few states at its Fermi level, which its faces, strain or doping can therefore move, and it's calculated without spin–orbit coupling.", "The joined cell has rearranged, moving an atom of S in SnS by 1.3 Å, and another search could end elsewhere.", "The comparison with measurements had no search of the whole zone, and took every spin–orbit shift from r²SCAN, so it doesn't test how the edges of SnS are found here."]}, "run_times": ["structure search with the learned potential PET-MAD and D3 (141 atoms): 217 s on 16 vCPUs (AMD EPYC).", "r²SCAN+rVV10 potentials and edges of a bulk crystal in our DFT code (8 atoms): 8 s on 16 vCPUs (Intel Xeon).", "HSE06 band edges of a bulk crystal in our DFT code (8 atoms): 20 s on 16 vCPUs (Intel Xeon).", "r²SCAN+rVV10 relaxation of a slab in our DFT code, 6 runs (64 to 141 atoms): 30 to 595 s each on 16 vCPUs (AMD EPYC, Intel Xeon).", "r²SCAN+rVV10 single point of a slab in our DFT code, 2 runs (141 atoms): 420 to 496 s each on 60 vCPUs (Intel Xeon).", "r²SCAN+rVV10 single point of a slab in our DFT code, 3 runs (64 to 77 atoms): 127 to 445 s each on 16 vCPUs (Intel Xeon).", "HSE06 band edges of SnS, at listed points and over the zone, in our DFT code (8 atoms): 13 s on 16 vCPUs (AMD EPYC)."]}